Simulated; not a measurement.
{"formula": "Sr2GeAs2", "space_group": "P2_1/c", "property": "orbital make-up of the electronic states", "method": {"name": "r²SCAN+rVV10, with Löwdin's projections of the states", "program": "our DFT code", "known_error": "In our tests on 61 crystals, our DFT code and VASP agreed within 0.05 eV on a centre and 1 point on a share nine times in ten, but another choice of orbitals often changes a share by 10 to 60% of itself, and typically moves a centre by 0.1 eV, or by 0.3 for an early metal's d and 0.7 for a metal's p."}, "notes": ["Our DFT code projects the states on free atoms' orbitals, made orthogonal by Löwdin's method, and our own script averages over energy, so counts and shares are approximate.", "A shell's centre is the mean energy of the middle 80% of its filled states, over all its element's atoms, and its marks are the means around their 10% and 90% points. Its count includes its share of the bonds, so a formally empty shell has one too.", "Energies are from the valence-band top, and states are counted down to −17 eV. A shell may have gaps between its marks, so its centre is a mean and needn't be a level. Weight in a distant band can pull a mark far out, and the centre too.", "The shares of the highest filled and the lowest empty state are means over any states that are degenerate with them. Those within 0.3 eV can differ, since a flatter band nearby can outweigh that state.", "The rest of the states lies in shells that aren't named, such as most elements' outer s, or in no orbital, as between the atoms. Most metals' empty p shells aren't projected on, so their neighbours' counts and shares take in part of that weight.", "The empty d shell of Sr is projected on for the shares, and not for the counts.", "The d shell of Sr is wide enough to take in part of the neighbours' states, so its weight in the filled states can be too high."], "caution": "The crystal's structure or ground state is in some doubt; see the notes after the results.", "structure": {"cell": {"a": 8.398, "b": 9.217, "c": 7.36, "beta": 105.68}, "sites": [["Sr", "4e", 0, 0.1365, 0.2532], ["Sr", "4e", 0.4766, 0.6635, 0.1041], ["Ge", "4e", 0.3576, 0.0385, 0.9797], ["As", "4e", 0.231, 0.606, 0.6726], ["As", "4e", 0.243, 0.1093, 0.6592]], "relaxed_in": "r²SCAN+rVV10", "starting_structure": "a guess, made by putting other elements into another crystal's structure, and relaxing or resizing it with learned potentials"}, "values": {"filled_shells": {"Ge 4s": {"electrons_per_atom": 1.4, "centre_eV": -8.89, "lower_mark_eV": -11.9, "upper_mark_eV": -4.2}, "Ge 4p": {"electrons_per_atom": 2.8, "centre_eV": null, "lower_mark_eV": null, "upper_mark_eV": -1.0}, "As 4s": {"electrons_per_atom": 1.7, "centre_eV": -10.04, "lower_mark_eV": -11.5, "upper_mark_eV": -6.2}, "As 4p": {"electrons_per_atom": 4.4, "centre_eV": -1.85, "lower_mark_eV": -4.1, "upper_mark_eV": -0.7}}, "shares_within_0.3_eV_of_the_valence_band_top_percent": {"As 4p": 52, "Sr 4d": 25, "Ge 4p": 15, "Ge 4s": 4, "As 4s": 1, "the rest": 3}, "shares_within_0.3_eV_of_the_conduction_band_bottom_percent": {"Ge 4p": 36, "As 4p": 29, "Sr 4d": 21, "As 4s": 5, "Ge 4s": 3, "the rest": 6}, "shares_of_the_highest_filled_state_percent": {"As 4p": 55, "Sr 4d": 22, "Ge 4p": 16, "Ge 4s": 4, "As 4s": 1, "the rest": 3}, "shares_of_the_lowest_empty_state_percent": {"Ge 4p": 35, "As 4p": 28, "Sr 4d": 20, "As 4s": 6, "Ge 4s": 5, "the rest": 7}}, "ground_state": {"method": "r²SCAN+rVV10", "program": "our DFT code", "energy_above_hull_meV_per_atom": 23, "magnetic_order": "none"}, "notes_on_the_results": {"notes": ["Part of Ge 4p lies far down, among the s bands, which pull its lower mark down to −10.0 eV, and can pull its centre too, which comes out at −3.68 eV, so neither is given as a value.", "The remaining notes are on the crystal's structure and ground state.", "At its size, the gap in r²SCAN+rVV10 is typically 20 to 40% too narrow, by our tests, and can be under half the real one."]}, "run_times": {"this_property": ["Our DFT code, r²SCAN+rVV10 single point with density of states, 2 runs (20 atoms, 4×4×4 k-mesh, 336-point k-mesh for the density of states): 1.7 to 1.8 min each on 16 vCPUs (AMD EPYC).", "Of these, the runs added for the analysis of the shells (methods run: r²SCAN+rVV10) used 27 vCPU-minutes.", "Of these, the runs added for the analysis of the band edges (methods run: r²SCAN+rVV10) used 29 vCPU-minutes.", "A calculation may also rest on runs that weren't added for it."]}}